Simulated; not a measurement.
{"material": "P6₃/mmc K₃Sb(0001) on C2/m Ga₄GeO₈(20-1)", "family": "junctions of semiconductors and insulators", "design": {"substrate": "Ga4GeO8", "film": "K3Sb", "fit": 1}, "method": "One abrupt interface between two stoichiometric slabs in vacuum, at 0 K, with the film strained to the substrate. Indices are on the axes of each space group's standard setting. Each crystal was relaxed beforehand in r²SCAN+rVV10 in VASP. The learned potential PET-MAD ranked its faces and endings, and with D3 chose the arrangement, and but for magnetic metals and some other magnets set the film's thinning and inner displacements and each slab's far face, which DFT holds as they are. r²SCAN+rVV10 in our DFT code (PAW, 480 eV, dipole correction) relaxed up to 6 Å on each side of the interface, and the same atoms of each slab alone, for up to three pairs of endings. The values are those of the pair with the highest work of separation less the cost of its two cuts, which is the potential's less what the bare slabs gain in DFT. Band edges are those of the unstrained bulk crystals in HSE06, plus any spin–orbit shift from r²SCAN in VASP, lined up by the atoms' potentials in each slab's middle, and followed to the interface along any field there.", "check_against_measurements": {"summary": "The valence offsets were compared with published measurements on 103 pairs, whatever face was measured, and the conduction offsets on 40, many of them derived from measured gaps. They were 0.91 and 0.93 eV off (root mean square). Half of the valence offsets were within 0.38 eV, but 19 missed by over 1 eV, and the worst by 3.9 eV. Sorted afterwards, those with a face that is said to be made neutral by a partly filled plane, or with a warning of a field, did no better than predicting no change, and those with a gap of over 6 eV were about 1.2 eV off. The work and the dipole are unchecked. About a fifth of the library was added after this comparison: most of its magnets, ordered alloys and semimetals, every crystal of over 24 atoms, and those with Pr, Nd or a noble gas.", "properties": {"valence offset": {"bar": "missed, with a mean error in a change of 0.92 eV, against a bar of 0.35 and 1.76 for predicting no change", "least_change_taken_as_resolved": "0.95 eV"}, "conduction offset": {"bar": "missed, with a mean error in a change of 0.70 eV, against a bar of 0.35 and 1.42 for predicting no change", "least_change_taken_as_resolved": "0.95 eV"}}}, "known_limit": "Our DFT code often warns that a k-mesh, which is shifted off Γ, lacks the crystal's symmetry. For 107 bulk crystals with that warning, the HSE06 gaps were within 0.1 eV of VASP's. Its effect on the slabs is untested.", "warnings": ["Nothing tests how far the two crystals would react in time, or whether this interface could be grown. Other faces, endings or oxygen contents can give very different values."], "caution": "Some of these results are doubtful; see the notes after them.", "substrate": {"formula": "Ga4GeO8", "space_group": "C2/m", "lattice_lengths_A": [12.183, 3.007, 9.402], "face": "(20-1)", "cells_in_the_ending": 1, "outer_planes_before_relaxing": "O, Ga at 1.0 Å, GaO₂ at 2.2 Å, O at 2.6 Å", "on_the_relaxed_bare_face": "each element's outermost atom lies at a depth of 0.0 Å for O, 0.9 Å for Ga and 3.1 Å for Ge", "hse06_gap_eV": 4.25, "r2scan_rvv10_gap_without_spin_orbit_coupling_eV": 3.02, "spin_orbit_coupling_included": true, "bare_ionisation_energy_eV": 10.05, "bare_electron_affinity_eV": 5.8}, "film": {"formula": "K3Sb", "space_group": "P6_3/mmc", "lattice_lengths_A": [6.03, 6.03, 10.693], "face": "(0001)", "cells_in_the_ending": 1, "outer_planes_before_relaxing": "K, KSb at 1.8 Å", "on_the_relaxed_bare_face": "each element's outermost atom lies at a depth of 0.0 Å for K and 1.7 Å for Sb", "note": "The lattice lengths are the unstrained crystal's, and the bare levels the strained film's.", "hse06_gap_eV": 0.87, "r2scan_rvv10_gap_without_spin_orbit_coupling_eV": 0.79, "spin_orbit_coupling_included": true, "bare_ionisation_energy_eV": 2.53, "bare_electron_affinity_eV": 1.66}, "fit": "3 cells of K₃Sb(0001) on 4 of Ga₄GeO₈(20-1), with [11-20] along [010], in 92.8 Å² and 216 atoms; the film is strained by −0.3% and −1.5% in the plane and +0.4% along its normal", "values": {"valence_offset_eV": 4.58, "conduction_offset_eV": 1.2, "work_of_separation_J_per_m2": 0.54, "shortest_distance_across_A": 2.57, "interface_dipole_eV": -2.94, "alignment": "a broken gap (type III), with the lower conduction edge in Ga₄GeO₈ and the higher valence edge in K₃Sb"}, "standard_errors": {"valence_offset_eV": 0.2, "conduction_offset_eV": 0.2, "interface_dipole_eV": 0.2}, "definitions": {"valence_offset_eV": "The film's valence edge less the substrate's.", "conduction_offset_eV": "The film's conduction edge less the substrate's.", "work_of_separation_J_per_m2": "The energy to part the interface into two relaxed slabs, with the film still strained.", "shortest_distance_across_A": "The shortest distance between an atom of the substrate and one of the film.", "interface_dipole_eV": "How far joining raises the film's levels against the substrate's, from where a common vacuum level puts them.", "standard_errors": "Rough allowances for tied endings, a field in a slab, charge in r²SCAN's bands or a semimetal's gap on the k-mesh. They aren't statistical, and leave out the method's own error."}, "search": ["the learned potential PET-MAD, with D3's dispersion, relaxed 32 placings, and has a work of separation of 0.85 J/m² for this one", "Ga₄GeO₈ ends, before relaxing and in one cell of its face, in O, Ga at 1.0 Å, GaO₂ at 2.2 Å, O at 2.6 Å", "K₃Sb ends, before relaxing and in one cell of its face, in K, KSb at 1.8 Å"], "other_endings": [], "bonding": "shortest distance across 2.57 Å (K–O, the film's atom first); contacts within 1.17 times their covalent radii and 0.7 Å of both atoms' shortest: K–O 6.5 per nm² at 2.57–2.97 Å, K–Ga 2.2 per nm² at 3.22–3.50 Å", "structure": {"cell_A": [[6.014, 0.0, 0.0], [-3.007, 15.435, 0.0], [0.0, 0.0, 60.48]], "symbols": "O Ga O O Ga O Ge O Ga O O Ga O O Ga O O Ga O Ge O Ga O O Ga O O Ga O O Ga O Ge O Ga O O Ga O O Ga O O Ga O Ge O Ga O O Ga O O Ga O O Ga O Ge O Ga O O Ga O O Ga O O Ga O Ge O Ga O O Ga O O Ga O O Ga O Ge O Ga O O Ga O O Ga O O Ga O Ge O Ga O O Ga O O Ga O O Ga O Ge O Ga O O Ga O O Ga O O Ga O Ge O Ga O O Ga O O Ga O O Ga O Ge O Ga O O Ga O O Ga O O Ga O Ge O Ga O O Ga O K K Sb K K K Sb K K K Sb K K K Sb K K K Sb K K K Sb K K K Sb K K K Sb K K K Sb K K K Sb K K K Sb K K K Sb K K K Sb K K K Sb K K K Sb K", "substrate_atoms": 156, "positions_from_the_learned_potential_A": [[-0.0, 1.1, 7.25], [1.5, 0.91, 8.13], [-0.0, 7.09, 9.28], [1.5, 2.36, 9.49], [-0.0, 3.65, 9.71], [1.5, 4.85, 9.61], [1.5, 6.59, 10.34], [-0.0, 0.54, 11.17], [1.5, 1.66, 11.43], [0.0, 3.11, 11.57], [-0.0, 6.04, 11.51], [0.0, 4.63, 12.68], [1.5, 1.54, 13.37], [1.5, 4.57, 13.7], [0.0, 1.45, 14.4], [1.5, 7.62, 15.41], [-0.0, 2.94, 15.54], [1.5, 4.31, 15.63], [-0.0, 5.46, 15.95], [0.0, 7.18, 16.57], [1.5, 1.19, 17.2], [-0.0, 2.34, 17.51], [1.5, 3.71, 17.61], [1.5, 6.74, 17.74], [1.5, 5.2, 18.75], [0.0, 2.07, 19.44], [0.0, 5.11, 19.77], [1.5, 1.99, 20.43], [1.51, 0.59, 21.66], [1.51, 3.5, 21.59], [-0.0, 4.94, 21.67], [1.5, 6.05, 22.05], [-0.0, 0.04, 22.79], [-0.0, 1.76, 23.56], [1.51, 2.94, 23.44], [-0.0, 4.22, 23.72], [0.0, 7.25, 23.9], [0.0, 5.67, 24.93], [1.5, 5.65, 25.94], [-1.5, 8.82, 7.25], [0.0, 8.63, 8.13], [-1.51, 14.81, 9.28], [-0.0, 10.08, 9.49], [-1.51, 11.37, 9.71], [-0.0, 12.57, 9.61], [-0.0, 14.3, 10.34], [-1.51, 8.25, 11.17], [-0.0, 9.38, 11.43], [-1.5, 10.83, 11.57], [-1.51, 13.75, 11.51], [-1.5, 12.34, 12.68], [-0.0, 9.25, 13.37], [0.0, 12.29, 13.7], [-1.5, 9.17, 14.4], [0.0, 15.34, 15.41], [-1.5, 10.66, 15.54], [-0.0, 12.03, 15.63], [-1.5, 13.18, 15.95], [-1.5, 14.9, 16.57], [0.0, 8.9, 17.2], [-1.5, 10.05, 17.51], [0.0, 11.42, 17.61], [-0.0, 14.46, 17.74], [-0.0, 12.92, 18.75], [-1.5, 9.79, 19.44], [-1.5, 12.83, 19.77], [0.0, 9.69, 20.43], [0.0, 8.29, 21.65], [-0.0, 11.21, 21.58], [-1.51, 12.66, 21.67], [-0.0, 13.77, 22.06], [-1.5, 7.74, 22.79], [-1.5, 9.46, 23.55], [-0.0, 10.64, 23.42], [-1.5, 11.94, 23.7], [-1.51, 14.99, 23.9], [-1.51, 13.4, 24.91], [-0.01, 13.42, 25.9], [3.01, 1.1, 7.25], [4.51, 0.91, 8.13], [3.0, 7.09, 9.28], [4.51, 2.36, 9.49], [3.0, 3.65, 9.71], [4.51, 4.85, 9.61], [4.51, 6.59, 10.34], [3.01, 0.54, 11.17], [4.51, 1.66, 11.43], [3.01, 3.11, 11.57], [3.01, 6.04, 11.51], [3.01, 4.63, 12.68], [4.51, 1.54, 13.37], [4.51, 4.57, 13.7], [3.01, 1.45, 14.4], [4.51, 7.62, 15.41], [3.01, 2.94, 15.54], [4.51, 4.31, 15.63], [3.01, 5.46, 15.95], [3.01, 7.18, 16.57], [4.51, 1.19, 17.2], [3.01, 2.34, 17.51], [4.51, 3.71, 17.61], [4.51, 6.74, 17.74], [4.51, 5.2, 18.75], [3.01, 2.07, 19.44], [3.01, 5.11, 19.77], [4.51, 1.99, 20.43], [4.5, 0.59, 21.65], [4.5, 3.5, 21.59], [3.01, 4.95, 21.67], [4.51, 6.05, 22.05], [3.0, 0.03, 22.78], [3.01, 1.75, 23.6], [4.51, 2.94, 23.44], [3.01, 4.24, 23.74], [3.01, 7.26, 23.88], [3.01, 5.73, 24.96], [4.52, 5.65, 25.94], [1.5, 8.82, 7.25], [3.01, 8.63, 8.13], [1.5, 14.81, 9.28], [3.01, 10.08, 9.49], [1.5, 11.37, 9.71], [3.01, 12.57, 9.61], [3.0, 14.3, 10.34], [1.5, 8.25, 11.17], [3.0, 9.38, 11.43], [1.5, 10.83, 11.57], [1.5, 13.75, 11.51], [1.5, 12.34, 12.68], [3.01, 9.25, 13.37], [3.01, 12.29, 13.7], [1.5, 9.17, 14.4], [3.01, 15.34, 15.41], [1.5, 10.66, 15.54], [3.01, 12.03, 15.63], [1.5, 13.18, 15.95], [1.5, 14.9, 16.57], [3.01, 8.9, 17.2], [1.5, 10.05, 17.51], [3.01, 11.42, 17.61], [3.01, 14.46, 17.74], [3.01, 12.92, 18.75], [1.5, 9.79, 19.44], [1.5, 12.83, 19.77], [3.01, 9.7, 20.43], [3.01, 8.3, 21.65], [3.01, 11.22, 21.58], [1.5, 12.65, 21.67], [3.0, 13.77, 22.06], [1.5, 7.74, 22.79], [1.5, 9.46, 23.55], [3.01, 10.64, 23.42], [1.5, 11.94, 23.7], [1.5, 14.99, 23.91], [1.5, 13.39, 24.91], [3.0, 13.3, 25.89], [3.08, 11.98, 53.23], [-2.94, 15.41, 51.43], [0.07, 13.71, 51.48], [3.06, 11.98, 49.64], [0.07, 13.7, 47.86], [-2.94, 15.41, 46.07], [3.07, 11.98, 46.07], [0.07, 13.7, 44.28], [3.07, 11.98, 42.49], [-2.94, 15.41, 40.7], [0.07, 13.7, 40.7], [3.07, 11.98, 38.91], [0.07, 13.7, 37.12], [-2.94, 15.41, 35.33], [3.07, 11.98, 35.33], [0.07, 13.7, 33.53], [3.08, 11.98, 31.72], [0.07, 0.04, 29.97], [0.07, 13.71, 30.15], [3.12, 12.04, 28.13], [0.07, 6.84, 53.23], [0.07, 10.27, 51.43], [3.08, 8.57, 51.48], [0.06, 6.83, 49.64], [3.07, 8.55, 47.86], [0.07, 10.27, 46.07], [0.07, 6.83, 46.07], [3.07, 8.55, 44.28], [0.07, 6.84, 42.49], [0.07, 10.27, 40.7], [3.07, 8.56, 40.7], [0.07, 6.84, 38.91], [3.07, 8.55, 37.12], [0.07, 10.27, 35.33], [0.07, 6.83, 35.33], [3.07, 8.55, 33.53], [0.07, 6.69, 31.5], [0.08, 10.27, 29.88], [3.08, 8.56, 30.0], [0.02, 7.02, 27.86], [3.08, 1.69, 53.23], [3.08, 5.12, 51.43], [0.07, 3.42, 51.48], [3.06, 1.69, 49.64], [0.07, 3.41, 47.86], [3.07, 5.12, 46.07], [3.07, 1.69, 46.07], [0.07, 3.41, 44.28], [3.07, 1.69, 42.49], [3.07, 5.12, 40.7], [0.07, 3.41, 40.7], [3.07, 1.69, 38.91], [0.07, 3.41, 37.12], [3.07, 5.12, 35.33], [3.07, 1.69, 35.33], [0.07, 3.41, 33.53], [3.07, 1.96, 31.36], [3.04, 4.93, 28.42], [0.05, 3.44, 29.99], [3.11, 0.29, 27.21]], "relaxed_positions_A": [[-0.0, 1.1, 7.25], [1.5, 0.91, 8.13], [-0.0, 7.09, 9.28], [1.5, 2.36, 9.49], [-0.0, 3.65, 9.71], [1.5, 4.85, 9.61], [1.5, 6.59, 10.34], [-0.0, 0.54, 11.17], [1.5, 1.66, 11.43], [0.0, 3.11, 11.57], [-0.0, 6.04, 11.51], [0.0, 4.63, 12.68], [1.5, 1.54, 13.37], [1.5, 4.57, 13.7], [0.0, 1.45, 14.4], [1.5, 7.62, 15.41], [0.0, 2.94, 15.54], [1.5, 4.31, 15.63], [0.0, 5.46, 15.95], [0.0, 7.18, 16.57], [1.5, 1.19, 17.2], [0.0, 2.34, 17.51], [1.5, 3.71, 17.61], [1.5, 6.74, 17.74], [1.5, 5.2, 18.75], [0.0, 2.07, 19.44], [0.0, 5.11, 19.77], [1.5, 1.99, 20.45], [1.51, 0.58, 21.65], [1.51, 3.5, 21.61], [0.0, 4.95, 21.69], [1.5, 6.06, 22.01], [-0.0, 0.04, 22.79], [-0.0, 1.77, 23.55], [1.51, 2.96, 23.47], [0.0, 4.26, 23.72], [0.0, 7.24, 23.88], [0.0, 5.68, 24.97], [1.5, 5.66, 25.97], [-1.5, 8.82, 7.25], [0.0, 8.63, 8.13], [-1.51, 14.81, 9.28], [-0.0, 10.08, 9.49], [-1.51, 11.37, 9.71], [-0.0, 12.57, 9.61], [-0.0, 14.3, 10.34], [-1.51, 8.25, 11.17], [-0.0, 9.38, 11.43], [-1.5, 10.83, 11.57], [-1.51, 13.75, 11.51], [-1.5, 12.34, 12.68], [0.0, 9.25, 13.37], [0.0, 12.29, 13.7], [-1.5, 9.17, 14.4], [0.0, 15.34, 15.41], [-1.5, 10.66, 15.54], [0.0, 12.03, 15.63], [-1.5, 13.18, 15.95], [-1.5, 14.9, 16.57], [0.0, 8.9, 17.2], [-1.5, 10.05, 17.51], [0.0, 11.42, 17.61], [0.0, 14.46, 17.74], [0.0, 12.92, 18.75], [-1.5, 9.79, 19.44], [-1.5, 12.83, 19.77], [-0.0, 9.7, 20.45], [0.0, 8.29, 21.64], [-0.0, 11.21, 21.59], [-1.51, 12.66, 21.69], [-0.0, 13.78, 22.02], [-1.5, 7.74, 22.79], [-1.5, 9.47, 23.55], [-0.0, 10.65, 23.44], [-1.5, 11.96, 23.7], [-1.51, 14.98, 23.89], [-1.51, 13.41, 24.94], [-0.0, 13.42, 25.9], [3.01, 1.1, 7.25], [4.51, 0.91, 8.13], [3.0, 7.09, 9.28], [4.51, 2.36, 9.49], [3.0, 3.65, 9.71], [4.51, 4.85, 9.61], [4.51, 6.59, 10.34], [3.01, 0.54, 11.17], [4.51, 1.66, 11.43], [3.01, 3.11, 11.57], [3.01, 6.04, 11.51], [3.01, 4.63, 12.68], [4.51, 1.54, 13.37], [4.51, 4.57, 13.7], [3.01, 1.45, 14.4], [4.51, 7.62, 15.41], [3.01, 2.94, 15.54], [4.51, 4.31, 15.63], [3.01, 5.46, 15.95], [3.01, 7.18, 16.57], [4.51, 1.19, 17.2], [3.01, 2.34, 17.51], [4.51, 3.71, 17.61], [4.51, 6.74, 17.74], [4.51, 5.2, 18.75], [3.01, 2.07, 19.44], [3.01, 5.11, 19.77], [4.51, 1.99, 20.45], [4.51, 0.58, 21.65], [4.51, 3.5, 21.6], [3.01, 4.95, 21.7], [4.51, 6.06, 22.01], [3.01, 0.04, 22.79], [3.01, 1.76, 23.59], [4.51, 2.96, 23.47], [3.01, 4.27, 23.74], [3.01, 7.25, 23.87], [3.01, 5.74, 24.99], [4.52, 5.66, 25.97], [1.5, 8.82, 7.25], [3.01, 8.63, 8.13], [1.5, 14.81, 9.28], [3.01, 10.08, 9.49], [1.5, 11.37, 9.71], [3.01, 12.57, 9.61], [3.0, 14.3, 10.34], [1.5, 8.25, 11.17], [3.0, 9.38, 11.43], [1.5, 10.83, 11.57], [1.5, 13.75, 11.51], [1.5, 12.34, 12.68], [3.01, 9.25, 13.37], [3.01, 12.29, 13.7], [1.5, 9.17, 14.4], [3.01, 15.34, 15.41], [1.5, 10.66, 15.54], [3.01, 12.03, 15.63], [1.5, 13.18, 15.95], [1.5, 14.9, 16.57], [3.01, 8.9, 17.2], [1.5, 10.05, 17.51], [3.01, 11.42, 17.61], [3.01, 14.46, 17.74], [3.01, 12.92, 18.75], [1.5, 9.79, 19.44], [1.5, 12.83, 19.77], [3.01, 9.7, 20.45], [3.01, 8.29, 21.64], [3.01, 11.22, 21.59], [1.5, 12.66, 21.69], [3.01, 13.78, 22.02], [1.5, 7.74, 22.79], [1.5, 9.47, 23.55], [3.01, 10.65, 23.45], [1.5, 11.96, 23.7], [1.51, 14.98, 23.89], [1.5, 13.4, 24.94], [3.0, 13.3, 25.91], [3.07, 11.99, 53.16], [-2.94, 15.42, 51.36], [0.07, 13.72, 51.41], [3.06, 11.98, 49.57], [0.06, 13.7, 47.79], [-2.94, 15.42, 46.0], [3.07, 11.98, 46.0], [0.07, 13.7, 44.2], [3.07, 11.99, 42.42], [-2.94, 15.42, 40.63], [0.06, 13.71, 40.63], [3.07, 11.99, 38.83], [0.06, 13.7, 37.05], [-2.94, 15.42, 35.26], [3.07, 11.98, 35.26], [0.07, 13.7, 33.46], [3.08, 11.97, 31.72], [0.07, 0.04, 30.01], [0.08, 13.67, 30.07], [3.11, 12.03, 28.14], [0.07, 6.84, 53.16], [0.07, 10.27, 51.36], [3.08, 8.57, 51.41], [0.05, 6.84, 49.57], [3.07, 8.56, 47.79], [0.07, 10.27, 46.0], [0.07, 6.84, 46.0], [3.07, 8.56, 44.2], [0.06, 6.84, 42.42], [0.06, 10.27, 40.63], [3.07, 8.56, 40.63], [0.06, 6.84, 38.83], [3.07, 8.56, 37.05], [0.07, 10.27, 35.26], [0.07, 6.84, 35.26], [3.07, 8.56, 33.46], [0.07, 6.68, 31.54], [0.08, 10.24, 29.89], [3.08, 8.51, 29.88], [0.02, 6.99, 27.91], [3.07, 1.7, 53.16], [3.07, 5.13, 51.36], [0.07, 3.43, 51.41], [3.06, 1.69, 49.57], [0.06, 3.41, 47.79], [3.07, 5.13, 46.0], [3.07, 1.69, 46.0], [0.07, 3.41, 44.2], [3.07, 1.7, 42.42], [3.07, 5.13, 40.63], [0.06, 3.42, 40.63], [3.07, 1.7, 38.83], [0.06, 3.41, 37.05], [3.07, 5.13, 35.26], [3.07, 1.69, 35.26], [0.07, 3.41, 33.46], [3.07, 1.99, 31.38], [3.04, 4.95, 28.4], [0.05, 3.49, 29.86], [3.1, 0.3, 27.22]], "largest_force_eV_per_A": 0.032}, "notes_on_the_results": {"warnings": ["The slab of Ga₄GeO₈ carries a field, by which its levels are put 0.26 eV lower at the interface than in its middle. The values are less sure for that.", "In r²SCAN's narrower gaps the two crystals' bands overlap, so charge that passes between them may make the offsets too small.", "The joined cell has rearranged, moving an atom of K in K₃Sb by 1.6 Å, and another search could end elsewhere."]}, "run_times": ["structure search with the learned potential PET-MAD and D3 (216 atoms): 738 s on 16 vCPUs (AMD EPYC).", "r²SCAN+rVV10 potentials and edges of a bulk crystal in our DFT code, 2 runs (8 to 13 atoms): 6 to 10 s each on 16 vCPUs (AMD EPYC, Intel Xeon).", "HSE06 band edges of a bulk crystal in our DFT code, 2 runs (8 to 13 atoms): 13 to 23 s each on 16 vCPUs (Intel Xeon).", "r²SCAN+rVV10 relaxation of a slab in our DFT code, 3 runs (60 to 216 atoms): 125 to 1,888 s each on 16 vCPUs (Intel Xeon).", "r²SCAN+rVV10 single point of a slab in our DFT code, 3 runs (60 to 216 atoms): 77 to 550 s each on 16 vCPUs (Intel Xeon)."]}